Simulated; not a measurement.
{"formula": "BaCmF5", "space_group": "C2/c", "property": "magnetic ground state among collinear orders", "method": {"name": "r²SCAN", "program": "dft", "known_error": "On compounds of Ce, Yb and the actinides in our tests, it told rightly whether a magnet has a net moment or is an antiferromagnet in 29 of 41, and gave moments to 30 of 43 that have no magnetic order."}, "notes": ["The moments are spins alone, and a site's is that within a sphere whose radius is about 0.4 of its atom's shortest bond.", "The values with spin–orbit coupling rest on a further run, with no atom moved and the spins started along c. All the others leave it out.", "Nearly all the compounds of Cm from which the hull is built are copies of like elements' compounds, so a missing competing phase is likelier than usual.", "The gap of a halide in r²SCAN is typically 25 to 35% too narrow, by our tests.", "With spin–orbit coupling a gap in r²SCAN is usually too narrow, so it needn't be nearer the real one than the gap without."], "caution": "Some of these results are doubtful; see the notes after them.", "structure": {"cell": {"a": 4.49, "b": 16.518, "c": 6.007, "beta": 92.72}, "sites": [["Ba", "4e", 0, 0.1753, 0.25], ["Cm", "4e", 0, 0.4245, 0.25], ["F", "4e", 0, 0.8766, 0.25], ["F", "8f", 0.0097, 0.3125, 0.0039], ["F", "8f", 0.2325, 0.4627, 0.5982]], "relaxed_in": "r²SCAN", "starting_structure": "a guess, made by putting other elements into another crystal's structure, with its cell estimated from like compounds, by learned potentials and a fit to DFT's volumes"}, "values": {"magnetic_order": "antiferromagnetic", "kind_of_order_is_decided_in_this_method": true, "net_moment_μB_per_formula_unit": 0.0, "site_moments_μB": {"Cm": [6.45, -6.45]}, "with_spin_orbit": {"sizes_of_spin_moments_μB": {"Cm": 6.27}}, "without_it_on_the_same_k_points": {"sizes_of_spin_moments_μB": {"Cm": 6.45}}, "list_of_orders": [{"order": "the ground state's order (spins opposed in all of the Cm–Cm pairs at 3.90 Å, all at 4.49 Å and half at 6.83 Å)", "energy_meV_per_magnetic_atom": -1.5}, {"order": "spins opposed in all of the Cm–Cm pairs at 3.90 Å, none at 4.49 Å and none at 6.83 Å", "energy_meV_per_magnetic_atom": -1.2}, {"order": "spins opposed in all of the Cm–Cm pairs at 3.90 Å, none at 4.49 Å and all at 6.83 Å", "energy_meV_per_magnetic_atom": -1.2}, {"order": "spins opposed in half of the Cm–Cm pairs at 3.90 Å, all at 4.49 Å and none at 6.83 Å", "energy_meV_per_magnetic_atom": -1.0}, {"order": "parallel spins", "energy_meV_per_magnetic_atom": 0}]}, "ground_state": {"method": "r²SCAN", "program": "dft", "energy_above_hull_meV_per_atom": 20}, "notes_on_the_results": {"notes": ["By their coarse meshes of k-points, the list's energies can be several meV off.", "Spins are opposed in all of the Cm–Cm pairs at 3.90 Å and in all at 4.49 Å. The spins form alternating (1 1 −2) layers, 2.5 Å apart. The pairs that F bridges at over 140° are Cm–F–Cm at 4.49 Å (141°), all opposed.", "This is the lowest state found from nine collinear starts. The list's distances and energies, per Cm, are from rougher runs with fewer k-points, on the structure relaxed from parallel spins. With the full k-points, and relaxed only where that promised a gain, this state lies 1.5 meV per Cm below parallel spins. Relaxing this order promised next to no gain, so its structure is the one to which the parallel start relaxed. The list leaves out further states, from −1.0 up."]}}